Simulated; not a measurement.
{"solid": "Mo2B", "about": "A crystal that was tested as a rival to conductors in their atomic layer deposition. It may be unstable, or no solid at these temperatures. It was relaxed from a database's structure, with no shaking. No other forms were searched, so this needn't be the lowest or the usual one.", "method": "Plane-wave PAW DFT, with no Hubbard U or spin–orbit coupling. rev-vdW-DF2 made the structures, and the other functionals are single points on those. Each energy had a search for lower electronic states, and is extrapolated to no smearing. optB88-vdW is close kin to rev-vdW-DF2, so their agreement shows little, and RPBE has no dispersion, which leaves layered and molecular crystals strained or unbound. Every functional's thermal terms come from rev-vdW-DF2's harmonic phonons (by phonopy), at a fixed volume, with no electronic, magnetic or configurational entropy. Melting, sublimation and other changes of phase are ignored.", "lab_check": "This sort of solid hasn't been checked against measurements here.", "formation_in_eV_an_atom": {"from": "solid Mo and α-boron", "static_energy": {"rev-vdW-DF2": -0.32, "r²SCAN+rVV10": -0.337, "optB88-vdW": -0.282, "RPBE": -0.324}, "agreement_on_that": "The methods agree on the sign, and range over 0.06 eV an atom, or 17% of their mean.", "enthalpy_at_298_K": {"rev-vdW-DF2": -0.331, "r²SCAN+rVV10": -0.347, "optB88-vdW": -0.293, "RPBE": -0.334}, "free_energy_at_200_°C": {"rev-vdW-DF2": -0.338, "r²SCAN+rVV10": -0.354, "optB88-vdW": -0.3, "RPBE": -0.341}, "free_energy_at_300_°C": {"rev-vdW-DF2": -0.34, "r²SCAN+rVV10": -0.357, "optB88-vdW": -0.302, "RPBE": -0.343}, "free_energy_at_400_°C": {"rev-vdW-DF2": -0.342, "r²SCAN+rVV10": -0.359, "optB88-vdW": -0.304, "RPBE": -0.346}}, "in_rev-vdW-DF2": {"space_group": "I4/mcm (140)", "volume_in_Å³_an_atom": 12.15, "shortest_distances_in_Å": {"B–B": 2.381, "B–Mo": 2.375, "Mo–Mo": 2.65}, "structure": {"cell": {"a_Å": 4.58, "b_Å": 4.58, "c_Å": 4.58, "alpha": 105.683, "beta": 105.683, "gamma": 117.346}, "fractional_positions": "B 0.7500 0.7500 0.0000; B 0.2500 0.2500 0.0000; Mo 0.1694 0.3306 0.5000; Mo 0.3306 0.8306 0.1613; Mo 0.8306 0.6694 0.5000; Mo 0.6694 0.1694 0.8387"}, "phonons": {"atoms_in_the_supercell": 48, "highest_in_cm⁻¹_with_no_LO–TO_splitting": 560, "zero_point_energy_in_eV_an_atom": 0.054, "entropy_at_298_K_in_J/K_a_mole_of_formula_units": 66.8}}, "run_times": ["rev-vdW-DF2 relaxation of a crystal (6 atoms): 7 s on 16 vCPUs (AMD EPYC).", "rev-vdW-DF2 single point, with a search for lower electronic states (6 atoms): 14 s on 16 vCPUs (AMD EPYC).", "r²SCAN+rVV10 single point, with a search for lower electronic states (6 atoms): 20 s on 16 vCPUs (AMD EPYC).", "optB88-vdW single point, with a search for lower electronic states (6 atoms): 14 s on 16 vCPUs (AMD EPYC).", "RPBE single point, with a search for lower electronic states (6 atoms): 11 s on 16 vCPUs (AMD EPYC).", "rev-vdW-DF2 forces for phonopy's finite displacements, in the DFT code (48 atoms): 43 s on 16 vCPUs (AMD EPYC)."]}